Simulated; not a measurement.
{"material": "P6₃/mmc Ti(0001) on P-42₁m BaS₃(101)", "family": "metals on semiconductors and insulators", "design": {"substrate": "BaS3", "film": "Ti", "fit": 1}, "method": "Our DFT code. r²SCAN+rVV10 with PAW at 480 eV and a dipole correction, on two stoichiometric slabs that meet at one interface, in vacuum. A metal's slab is about 12 Å thick, and another's about 18 to 22 Å, or less in the densest crystals. The learned potential PET-MAD, with D3, thins the strained film, relaxes each slab's far face, and searches the placings of a few stored endings. It moves a magnetic metal, and some other magnets, only as a whole, and those thin as a usual metal does. For up to three pairs of endings, DFT then relaxes up to 6 Å on each side of the interface, with the rest of the film rigid, and the same atoms of each slab alone. The values are those of the pair with the highest work of separation less the cost of its two cuts, which is the potential's less what the bare slabs gain in DFT. Band edges are the unstrained bulk crystals' in HSE06, plus spin–orbit shifts from r²SCAN in VASP where an element is as heavy as Cu (in a magnet, only with Se, Br, Te or I). They are lined up by the atoms' potentials in each slab's middle, and followed to the interface along any field there. Where a metal's carriers enter r²SCAN's own bands, they are read just behind the relaxed atoms. The crystals were relaxed once beforehand in VASP's r²SCAN+rVV10, and PET-MAD ranked their faces.", "check_against_measurements": {"summary": "The barriers were compared with published measurements on 249 pairs, whatever face was measured and with a pair's two barriers related by its measured gap, and were 0.45 eV off for electrons and 0.53 for holes (root mean square), with the largest misses on wide gaps. Their differences between two substrates under one metal beat predicting none, though for electrons only narrowly without the gaps of over 5 eV, but those between two metals on one substrate didn't: they were 0.44 eV off against 0.38, though 70% of those measured at 0.2 eV or more had the right sign. The works were compared with those of 62 pairs, mostly from liquid drops on ceramics or glass and then raised by 28% (the median by which the solid metals' calculated surface energies exceed their liquids' measured surface tensions), and were 0.76 J/m² too high on average, most of all on nitrides, SiC and diamond, and their differences were worse than predicting none (1.04 against 0.54 J/m²). The dipole is unchecked. Where two metals' barriers were calculated to differ by 0.65 eV or more, the measured difference was typically a third of that, so a ranking of metals is the calculation's, and may not hold in real contacts. The 25 electron barriers that were calculated at 0.6 eV or less, with 1.5 eV or more for holes, were 0.5 eV too low on average. About a fifth of the library was added after this comparison: most of its magnets, ordered alloys and semimetals, every crystal of over 24 atoms, and those with Pr, Nd or a noble gas. Eleven electron barriers with those metals, seven of them Cr's, were then 0.77 eV off, or 0.43 without Cr on BN, which was 2.2 eV too low. Three more were stopped unfinished.", "properties": {"electron barrier": {"bar": "missed, with an error in a change of substrate of 0.63 eV, against a bar of 0.40 and 1.31 for predicting no change", "least_change_taken_as_resolved": "0.65 eV"}, "hole barrier": {"bar": "missed, with an error in a change of substrate of 0.80 eV, against a bar of 0.40 and 1.71 for predicting no change", "least_change_taken_as_resolved": "0.8 eV"}}, "failed": {"a barrier's change between two metals on one substrate": "an error of 0.44 eV, against a bar of 0.40 and 0.38 for predicting no change", "work of separation": "an error in a change of 1.04 J/m², against a bar of 0.45 and 0.54 for predicting no change"}}, "known_limit": "Against measurements of liquid metals on crystals with a gap, this method's works of separation did worse than predicting no change. They are those of ideal, clean faces, and can be many times the measured ones, above all on diamond, SiC and nitrides.", "no_result": "In the learned potential PET-MAD the two crystals' atoms mix at once, so the search found no abrupt interface.", "run_times": ["HSE06 band edges of a bulk crystal in our DFT code (8 atoms): 15 s on 16 vCPUs (Intel Xeon).", "r²SCAN+rVV10 potentials and edges of a bulk crystal in our DFT code (8 atoms): 10 s on 16 vCPUs (Intel Xeon)."]}